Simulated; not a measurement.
{"formula": "Fr2RuO2F4", "space_group": "C2/m", "property": "Bader charges", "method": {"name": "r²SCAN, with Bader's analysis of the density", "program": "our DFT code", "known_error": "In our tests on over 100 crystals, our DFT code's and VASP's mean charges of an element differed by 0.01 e in the median, and by about 0.3 e at most, in perchlorates, where our DFT code's match a calculation with all the electrons."}, "notes": ["A Bader charge is not an oxidation state: in a salt it's usually smaller, and in an alloy it also counts how the atoms share the space.", "Our own script averages the atoms' charges, and gives any maximum of the density on a bond between two like atoms of a non-metal or metalloid to those atoms.", "The values leave out spin–orbit coupling.", "The remaining notes are on the crystal's structure and ground state.", "Nearly all the compounds of Fr from which the hull is built are copies of like elements' compounds, so a missing competing phase is likelier than usual.", "The gap in r²SCAN is typically 20 to 30% too narrow, by our tests."], "structure": {"cell": {"a": 10.9, "b": 6.446, "c": 5.065, "beta": 89.89}, "sites": [["Fr", "4i", 0.3373, 0, 0.7036], ["Ru", "2a", 0, 0, 0], ["O", "4i", 0.1223, 0, 0.2127], ["F", "8j", 0.0806, 0.2225, 0.7938]], "relaxed_in": "r²SCAN", "starting_structure": "a guess, made by putting other elements into another crystal's structure, with its cell estimated from like compounds, by learned potentials and a fit to DFT's volumes"}, "values": {"mean_charges_e": {"Fr": 0.95, "Ru": 2.39, "O": -0.74, "F": -0.7}, "mean_basin_volumes_Å3": {"Fr": 37.3, "Ru": 9.5, "O": 16.3, "F": 15.3}}, "ground_state": {"method": "r²SCAN", "program": "our DFT code", "energy_above_hull_meV_per_atom": 0, "magnetic_order": "none"}, "run_times": {"this_property": ["Our DFT code, r²SCAN single point with Bader charges (9 atoms, 216 k-points): 30 s on 4 vCPUs (Intel Xeon)."]}}